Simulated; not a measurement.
{"material": "Pm-3m KZnF₃(110) on Pbcn Rh₂S₃(100)", "family": "junctions of semiconductors and insulators", "design": {"substrate": "Rh2S3", "film": "KZnF3", "fit": 1}, "method": "One abrupt interface between two stoichiometric slabs in vacuum, at 0 K, with the film strained to the substrate. Indices are on the axes of each space group's standard setting. Each crystal was relaxed beforehand in r²SCAN+rVV10 in VASP. The learned potential PET-MAD ranked its faces and endings, and with D3 chose the arrangement, and but for magnetic metals and some other magnets set the film's thinning and inner displacements and each slab's far face, which DFT holds as they are. r²SCAN+rVV10 in our DFT code (PAW, 480 eV, dipole correction) relaxed up to 6 Å on each side of the interface, and the same atoms of each slab alone, for up to three pairs of endings. The values are those of the pair with the highest work of separation less the cost of its two cuts, which is the potential's less what the bare slabs gain in DFT. Band edges are those of the unstrained bulk crystals in HSE06, plus any spin–orbit shift from r²SCAN in VASP, lined up by the atoms' potentials in each slab's middle, and followed to the interface along any field there.", "check_against_measurements": {"summary": "The valence offsets were compared with published measurements on 103 pairs, whatever face was measured, and the conduction offsets on 40, many of them derived from measured gaps. They were 0.91 and 0.93 eV off (root mean square). Half of the valence offsets were within 0.38 eV, but 19 missed by over 1 eV, and the worst by 3.9 eV. Sorted afterwards, those with a face that is said to be made neutral by a partly filled plane, or with a warning of a field, did no better than predicting no change, and those with a gap of over 6 eV were about 1.2 eV off. The work and the dipole are unchecked. About a fifth of the library was added after this comparison: most of its magnets, ordered alloys and semimetals, every crystal of over 24 atoms, and those with Pr, Nd or a noble gas.", "properties": {"valence offset": {"bar": "missed, with a mean error in a change of 0.92 eV, against a bar of 0.35 and 1.76 for predicting no change", "least_change_taken_as_resolved": "0.95 eV"}, "conduction offset": {"bar": "missed, with a mean error in a change of 0.70 eV, against a bar of 0.35 and 1.42 for predicting no change", "least_change_taken_as_resolved": "0.95 eV"}}}, "warnings": ["Nothing tests how far the two crystals would react in time, or whether this interface could be grown. Other faces, endings or oxygen contents can give very different values."], "caution": "Some of these results are doubtful; see the notes after them.", "substrate": {"formula": "Rh2S3", "space_group": "Pbcn", "lattice_lengths_A": [8.486, 5.989, 6.145], "face": "(100)", "cells_in_the_ending": 1, "outer_planes_before_relaxing": "S₂, Rh₂ at 0.4 Å, S₂ at 1.3 Å, Rh₂ at 2.2 Å", "on_the_relaxed_bare_face": "each element's outermost atom lies at a depth of 0.0 Å for S and 0.5 Å for Rh", "hse06_gap_eV": 1.14, "r2scan_rvv10_gap_without_spin_orbit_coupling_eV": 0.46, "spin_orbit_coupling_included": true, "bare_ionisation_energy_eV": 5.7, "bare_electron_affinity_eV": 4.55}, "film": {"formula": "KZnF3", "space_group": "Pm-3m", "lattice_lengths_A": [4.034, 4.034, 4.034], "face": "(110)", "cells_in_the_ending": 1, "outer_planes_before_relaxing": "F, KZnF at 1.4 Å, F₂ at 2.9 Å (the cut goes through a plane of F₂, and leaves it partly filled, with F)", "on_the_relaxed_bare_face": "each element's outermost atom lies at a depth of 0.0 Å for F, 1.0 Å for K and 1.2 Å for Zn", "note": "The lattice lengths are the unstrained crystal's, and the bare levels the strained film's.", "hse06_gap_eV": 6.38, "r2scan_rvv10_gap_without_spin_orbit_coupling_eV": 4.61, "spin_orbit_coupling_included": true, "bare_ionisation_energy_eV": 9.04, "bare_electron_affinity_eV": 2.66}, "fit": "3 cells of KZnF₃(110) on 2 of Rh₂S₃(100), with [1-10] along [010], in 73.6 Å² and 225 atoms; the film is strained by +5.0% and +1.5% in the plane and −2.6% along its normal", "values": {"valence_offset_eV": -3.67, "conduction_offset_eV": 1.56, "work_of_separation_J_per_m2": 0.72, "shortest_distance_across_A": 2.16, "interface_dipole_eV": -0.33, "alignment": "straddling (type I), with the lower conduction edge in Rh₂S₃ and the higher valence edge in Rh₂S₃"}, "standard_errors": {}, "definitions": {"valence_offset_eV": "The film's valence edge less the substrate's.", "conduction_offset_eV": "The film's conduction edge less the substrate's.", "work_of_separation_J_per_m2": "The energy to part the interface into two relaxed slabs, with the film still strained.", "shortest_distance_across_A": "The shortest distance between an atom of the substrate and one of the film.", "interface_dipole_eV": "How far joining raises the film's levels against the substrate's, from where a common vacuum level puts them."}, "search": ["the learned potential PET-MAD, with D3's dispersion, relaxed 32 placings, and has a work of separation of 0.68 J/m² for this one", "Rh₂S₃ ends, before relaxing and in one cell of its face, in S₂, Rh₂ at 0.4 Å, S₂ at 1.3 Å, Rh₂ at 2.2 Å", "KZnF₃ ends, before relaxing and in one cell of its face, in F, KZnF at 1.4 Å, F₂ at 2.9 Å (the cut goes through a plane of F₂, and leaves it partly filled, with F)"], "other_endings": [], "bonding": "shortest distance across 2.16 Å (F–Rh, the film's atom first); contacts within 1.17 times their covalent radii and 0.7 Å of both atoms' shortest: F–Rh 4.1 per nm² at 2.16–2.23 Å, Zn–S 1.4 per nm² at 2.41 Å, K–S 4.1 per nm² at 2.96–3.28 Å", "structure": {"cell_A": [[5.989, 0.0, 0.0], [0.0, 12.289, 0.0], [0.0, 0.0, 57.6]], "symbols": "S S Rh Rh S S Rh Rh S S S S Rh Rh S S Rh Rh S S S S Rh Rh S S Rh Rh S S S S Rh Rh S S Rh Rh S S S S Rh Rh S S Rh Rh S S S S Rh Rh S S Rh Rh S S S S Rh Rh S S Rh Rh S S S S Rh Rh S S Rh Rh S S S S Rh Rh S S Rh Rh S S S S Rh Rh S S Rh Rh S S S S Rh Rh S S Rh Rh S S S S Rh Rh S S Rh Rh S S F K Zn F F F K Zn F F F K Zn F F F K Zn F F F K Zn F F F K Zn F F F K Zn F F F K Zn F F F K Zn F F F K Zn F F F K Zn F F F K Zn F F F K Zn F F F K Zn F F F K Zn F F F K Zn F F F K Zn F F F K Zn F F F K Zn F F F K Zn F F F K Zn F F", "substrate_atoms": 120, "positions_from_the_learned_potential_A": [[3.63, 0.63, 6.73], [2.35, 3.71, 6.72], [4.38, 2.78, 7.24], [1.6, 5.85, 7.24], [0.33, 1.49, 7.96], [5.65, 4.56, 7.96], [1.5, 3.26, 8.93], [4.49, 0.19, 8.93], [2.37, 5.47, 9.35], [3.62, 2.39, 9.35], [0.65, 2.42, 10.96], [5.33, 5.49, 10.96], [1.48, 0.2, 11.34], [4.51, 3.27, 11.34], [2.71, 4.61, 12.25], [3.28, 1.54, 12.25], [4.5, 5.94, 13.16], [1.49, 2.87, 13.16], [5.34, 3.73, 13.54], [0.65, 0.65, 13.54], [3.65, 0.65, 15.2], [2.34, 3.73, 15.2], [4.48, 2.87, 15.59], [1.51, 5.94, 15.59], [0.29, 1.54, 16.49], [5.7, 4.61, 16.49], [1.51, 3.27, 17.4], [4.48, 0.2, 17.4], [2.34, 5.49, 17.78], [3.65, 2.42, 17.78], [0.65, 2.42, 19.45], [5.34, 5.49, 19.45], [1.49, 0.2, 19.83], [4.5, 3.27, 19.83], [2.71, 4.61, 20.73], [3.28, 1.54, 20.73], [4.5, 5.94, 21.64], [1.49, 2.87, 21.64], [5.34, 3.73, 22.02], [0.65, 0.65, 22.02], [3.65, 0.65, 23.69], [2.34, 3.73, 23.69], [4.48, 2.87, 24.07], [1.51, 5.94, 24.07], [0.29, 1.54, 24.98], [5.7, 4.61, 24.98], [1.52, 3.26, 25.88], [4.48, 0.19, 25.9], [2.34, 5.49, 26.25], [3.66, 2.41, 26.24], [0.68, 2.39, 27.91], [5.35, 5.48, 27.88], [1.51, 0.18, 28.31], [4.52, 3.24, 28.24], [2.68, 4.53, 29.15], [3.32, 1.51, 29.21], [4.51, 5.8, 29.98], [1.45, 2.81, 30.03], [5.35, 3.68, 30.4], [0.63, 0.68, 30.59], [3.63, 6.78, 6.73], [2.35, 9.86, 6.72], [4.38, 8.92, 7.24], [1.6, 12.0, 7.24], [0.33, 7.63, 7.96], [5.65, 10.7, 7.96], [1.5, 9.41, 8.93], [4.49, 6.33, 8.93], [2.37, 11.61, 9.35], [3.62, 8.54, 9.35], [0.65, 8.56, 10.96], [5.33, 11.63, 10.96], [1.48, 6.34, 11.34], [4.51, 9.41, 11.34], [2.71, 10.75, 12.25], [3.28, 7.68, 12.25], [4.5, 12.09, 13.16], [1.49, 9.02, 13.16], [5.34, 9.87, 13.54], [0.65, 6.8, 13.54], [3.65, 6.8, 15.2], [2.34, 9.87, 15.2], [4.48, 9.02, 15.59], [1.51, 12.09, 15.59], [0.29, 7.68, 16.49], [5.7, 10.75, 16.49], [1.51, 9.42, 17.4], [4.48, 6.35, 17.4], [2.34, 11.63, 17.78], [3.65, 8.56, 17.78], [0.65, 8.56, 19.45], [5.34, 11.63, 19.45], [1.49, 6.35, 19.83], [4.5, 9.42, 19.83], [2.71, 10.75, 20.73], [3.28, 7.68, 20.73], [4.5, 12.09, 21.64], [1.49, 9.02, 21.64], [5.34, 9.87, 22.02], [0.65, 6.8, 22.02], [3.65, 6.8, 23.69], [2.34, 9.87, 23.69], [4.48, 9.02, 24.07], [1.51, 12.09, 24.07], [0.29, 7.68, 24.98], [5.7, 10.75, 24.98], [1.51, 9.41, 25.89], [4.48, 6.34, 25.88], [2.34, 11.63, 26.29], [3.66, 8.56, 26.27], [0.66, 8.54, 27.92], [5.36, 11.62, 27.95], [1.49, 6.31, 28.25], [4.52, 9.39, 28.29], [2.71, 10.71, 29.23], [3.32, 7.6, 29.18], [4.53, 12.05, 30.04], [1.52, 8.91, 30.0], [5.41, 9.83, 30.49], [0.65, 6.7, 30.47], [3.11, 0.85, 50.88], [4.43, 11.09, 49.84], [1.71, 0.85, 49.63], [1.44, 11.09, 49.65], [0.04, 0.85, 48.54], [3.08, 0.84, 48.16], [1.65, 11.09, 46.92], [4.69, 0.85, 46.95], [4.74, 11.09, 46.95], [3.21, 0.85, 45.56], [0.21, 0.85, 45.56], [4.7, 11.09, 44.17], [1.71, 0.85, 44.17], [1.71, 11.09, 44.17], [0.21, 0.85, 42.78], [3.21, 0.85, 42.78], [1.71, 11.09, 41.39], [4.7, 0.85, 41.39], [4.7, 11.09, 41.39], [3.21, 0.85, 40.0], [0.21, 0.85, 40.0], [4.7, 11.09, 38.61], [1.71, 0.85, 38.61], [1.71, 11.09, 38.61], [0.21, 0.85, 37.22], [3.21, 0.85, 37.22], [1.7, 11.2, 35.91], [4.69, 0.88, 35.8], [4.73, 11.15, 35.87], [3.07, 0.93, 34.48], [0.17, 0.97, 34.19], [4.64, 11.01, 33.26], [1.74, 0.67, 32.83], [1.49, 11.03, 33.29], [3.52, 0.47, 31.94], [3.11, 4.95, 50.88], [4.43, 2.9, 49.84], [1.71, 4.94, 49.63], [1.44, 2.9, 49.65], [0.04, 4.94, 48.54], [3.08, 4.94, 48.16], [1.65, 2.89, 46.92], [4.69, 4.94, 46.95], [4.74, 2.9, 46.95], [3.21, 4.94, 45.56], [0.21, 4.94, 45.56], [4.7, 2.9, 44.17], [1.71, 4.94, 44.17], [1.71, 2.9, 44.17], [0.21, 4.94, 42.78], [3.21, 4.94, 42.78], [1.71, 2.9, 41.39], [4.7, 4.94, 41.39], [4.7, 2.9, 41.39], [3.21, 4.94, 40.0], [0.21, 4.94, 40.0], [4.7, 2.9, 38.61], [1.71, 4.94, 38.61], [1.71, 2.9, 38.61], [0.21, 4.94, 37.22], [3.21, 4.94, 37.22], [1.65, 2.87, 35.82], [4.72, 4.92, 35.79], [4.75, 2.88, 35.85], [3.13, 4.81, 34.53], [0.18, 4.81, 34.21], [4.47, 2.84, 33.12], [1.81, 5.06, 32.98], [1.8, 3.08, 32.41], [3.44, 5.45, 31.94], [3.11, 9.04, 50.88], [4.43, 7.0, 49.84], [1.71, 9.04, 49.63], [1.44, 6.99, 49.65], [0.04, 9.04, 48.54], [3.08, 9.04, 48.16], [1.65, 6.99, 46.92], [4.69, 9.04, 46.95], [4.74, 6.99, 46.95], [3.21, 9.04, 45.56], [0.21, 9.04, 45.56], [4.7, 6.99, 44.17], [1.71, 9.04, 44.17], [1.71, 6.99, 44.17], [0.21, 9.04, 42.78], [3.21, 9.04, 42.78], [1.71, 6.99, 41.39], [4.7, 9.04, 41.39], [4.7, 6.99, 41.39], [3.21, 9.04, 40.0], [0.21, 9.04, 40.0], [4.7, 6.99, 38.61], [1.71, 9.04, 38.61], [1.71, 6.99, 38.61], [0.21, 9.04, 37.22], [3.21, 9.04, 37.22], [1.73, 6.89, 35.95], [4.7, 9.03, 35.93], [4.73, 6.95, 35.81], [3.22, 9.07, 34.57], [0.07, 9.06, 34.44], [4.67, 7.23, 33.09], [1.66, 9.02, 33.34], [1.54, 7.01, 33.4], [2.73, 9.01, 31.8]], "relaxed_positions_A": [[3.63, 0.63, 6.73], [2.35, 3.71, 6.72], [4.38, 2.78, 7.24], [1.6, 5.85, 7.24], [0.33, 1.49, 7.96], [5.65, 4.56, 7.96], [1.5, 3.26, 8.93], [4.49, 0.19, 8.93], [2.37, 5.47, 9.35], [3.62, 2.39, 9.35], [0.65, 2.42, 10.96], [5.33, 5.49, 10.96], [1.48, 0.2, 11.34], [4.51, 3.27, 11.34], [2.71, 4.61, 12.25], [3.28, 1.54, 12.25], [4.5, 5.94, 13.16], [1.49, 2.87, 13.16], [5.34, 3.73, 13.54], [0.65, 0.65, 13.54], [3.65, 0.65, 15.2], [2.34, 3.73, 15.2], [4.48, 2.87, 15.59], [1.51, 5.94, 15.59], [0.29, 1.54, 16.49], [5.7, 4.61, 16.49], [1.51, 3.27, 17.4], [4.48, 0.2, 17.4], [2.34, 5.49, 17.78], [3.65, 2.42, 17.78], [0.65, 2.42, 19.45], [5.34, 5.49, 19.45], [1.49, 0.2, 19.83], [4.5, 3.27, 19.83], [2.71, 4.61, 20.73], [3.28, 1.54, 20.73], [4.5, 5.94, 21.64], [1.49, 2.87, 21.64], [5.34, 3.73, 22.02], [0.65, 0.65, 22.02], [3.65, 0.65, 23.69], [2.34, 3.73, 23.69], [4.48, 2.87, 24.07], [1.51, 5.94, 24.07], [0.29, 1.54, 24.98], [5.7, 4.61, 24.98], [1.52, 3.27, 25.88], [4.47, 0.2, 25.89], [2.35, 5.49, 26.25], [3.65, 2.4, 26.24], [0.68, 2.39, 27.92], [5.36, 5.47, 27.89], [1.51, 0.18, 28.31], [4.51, 3.24, 28.23], [2.69, 4.53, 29.15], [3.31, 1.5, 29.21], [4.5, 5.77, 29.98], [1.45, 2.81, 30.03], [5.35, 3.68, 30.42], [0.61, 0.7, 30.62], [3.63, 6.78, 6.73], [2.35, 9.86, 6.72], [4.38, 8.92, 7.24], [1.6, 12.0, 7.24], [0.33, 7.63, 7.96], [5.65, 10.7, 7.96], [1.5, 9.41, 8.93], [4.49, 6.33, 8.93], [2.37, 11.61, 9.35], [3.62, 8.54, 9.35], [0.65, 8.56, 10.96], [5.33, 11.63, 10.96], [1.48, 6.34, 11.34], [4.51, 9.41, 11.34], [2.71, 10.75, 12.25], [3.28, 7.68, 12.25], [4.5, 12.09, 13.16], [1.49, 9.02, 13.16], [5.34, 9.87, 13.54], [0.65, 6.8, 13.54], [3.65, 6.8, 15.2], [2.34, 9.87, 15.2], [4.48, 9.02, 15.59], [1.51, 12.09, 15.59], [0.29, 7.68, 16.49], [5.7, 10.75, 16.49], [1.51, 9.42, 17.4], [4.48, 6.35, 17.4], [2.34, 11.63, 17.78], [3.65, 8.56, 17.78], [0.65, 8.56, 19.45], [5.34, 11.63, 19.45], [1.49, 6.35, 19.83], [4.5, 9.42, 19.83], [2.71, 10.75, 20.73], [3.28, 7.68, 20.73], [4.5, 12.09, 21.64], [1.49, 9.02, 21.64], [5.34, 9.87, 22.02], [0.65, 6.8, 22.02], [3.65, 6.8, 23.69], [2.34, 9.87, 23.69], [4.48, 9.02, 24.07], [1.51, 12.09, 24.07], [0.29, 7.68, 24.98], [5.7, 10.75, 24.98], [1.51, 9.42, 25.89], [4.48, 6.35, 25.88], [2.34, 11.63, 26.29], [3.65, 8.56, 26.27], [0.66, 8.53, 27.93], [5.36, 11.6, 27.95], [1.5, 6.31, 28.26], [4.53, 9.39, 28.3], [2.72, 10.7, 29.21], [3.32, 7.6, 29.19], [4.51, 12.02, 30.04], [1.54, 8.89, 29.99], [5.42, 9.84, 30.53], [0.66, 6.69, 30.52], [3.07, 0.85, 50.85], [4.39, 11.09, 49.81], [1.67, 0.85, 49.6], [1.4, 11.09, 49.62], [-0.0, 0.85, 48.51], [3.04, 0.85, 48.14], [1.61, 11.09, 46.89], [4.65, 0.85, 46.93], [4.7, 11.09, 46.92], [3.17, 0.85, 45.53], [0.17, 0.85, 45.53], [4.66, 11.09, 44.14], [1.67, 0.85, 44.14], [1.67, 11.09, 44.14], [0.17, 0.85, 42.75], [3.17, 0.85, 42.75], [1.67, 11.09, 41.36], [4.66, 0.85, 41.36], [4.66, 11.09, 41.36], [3.17, 0.85, 39.98], [0.17, 0.85, 39.98], [4.66, 11.09, 38.59], [1.67, 0.85, 38.59], [1.67, 11.09, 38.59], [0.17, 0.85, 37.2], [3.17, 0.85, 37.2], [1.66, 11.21, 35.88], [4.64, 0.88, 35.76], [4.67, 11.14, 35.87], [2.99, 0.92, 34.43], [0.08, 0.94, 34.23], [4.63, 11.0, 33.27], [1.73, 0.61, 32.75], [1.46, 11.02, 33.3], [3.54, 0.41, 31.93], [3.07, 4.95, 50.85], [4.39, 2.9, 49.81], [1.67, 4.95, 49.6], [1.4, 2.9, 49.62], [-0.0, 4.95, 48.51], [3.04, 4.94, 48.14], [1.61, 2.9, 46.89], [4.65, 4.95, 46.93], [4.7, 2.9, 46.92], [3.17, 4.95, 45.53], [0.17, 4.95, 45.53], [4.66, 2.9, 44.14], [1.67, 4.95, 44.14], [1.67, 2.9, 44.14], [0.17, 4.95, 42.75], [3.17, 4.95, 42.75], [1.67, 2.9, 41.36], [4.66, 4.95, 41.36], [4.66, 2.9, 41.36], [3.17, 4.95, 39.98], [0.17, 4.95, 39.98], [4.66, 2.9, 38.59], [1.67, 4.95, 38.59], [1.67, 2.9, 38.59], [0.17, 4.95, 37.2], [3.17, 4.95, 37.2], [1.59, 2.9, 35.73], [4.67, 4.93, 35.72], [4.68, 2.89, 35.83], [3.07, 4.83, 34.48], [0.12, 4.82, 34.2], [4.42, 2.82, 33.1], [1.79, 5.12, 32.85], [1.81, 3.17, 32.33], [3.5, 5.49, 31.93], [3.07, 9.04, 50.85], [4.39, 7.0, 49.81], [1.67, 9.04, 49.6], [1.4, 6.99, 49.62], [-0.0, 9.04, 48.51], [3.04, 9.04, 48.14], [1.61, 6.99, 46.89], [4.65, 9.04, 46.93], [4.7, 7.0, 46.92], [3.17, 9.04, 45.53], [0.17, 9.04, 45.53], [4.66, 6.99, 44.14], [1.67, 9.04, 44.14], [1.67, 6.99, 44.14], [0.17, 9.04, 42.75], [3.17, 9.04, 42.75], [1.67, 6.99, 41.36], [4.66, 9.04, 41.36], [4.66, 6.99, 41.36], [3.17, 9.04, 39.98], [0.17, 9.04, 39.98], [4.66, 6.99, 38.59], [1.67, 9.04, 38.59], [1.67, 6.99, 38.59], [0.17, 9.04, 37.2], [3.17, 9.04, 37.2], [1.69, 6.87, 35.92], [4.65, 9.03, 35.9], [4.68, 6.96, 35.81], [3.18, 9.08, 34.55], [0.04, 9.06, 34.44], [4.65, 7.3, 33.04], [1.62, 9.02, 33.32], [1.51, 7.03, 33.41], [2.7, 9.02, 31.81]], "largest_force_eV_per_A": 0.027}, "notes_on_the_results": {"warnings": ["KZnF₃'s bare levels, and so the dipole, are those of its partly filled plane, and may be far from a real surface's. So may the line-up, where the crystals hardly bond."]}, "run_times": ["structure search with the learned potential PET-MAD and D3 (225 atoms): 527 s on 16 vCPUs (AMD EPYC).", "r²SCAN+rVV10 potentials and edges of a bulk crystal in our DFT code, 2 runs (5 to 20 atoms): 6 to 7 s each on 16 vCPUs (AMD EPYC).", "HSE06 band edges of a bulk crystal in our DFT code (20 atoms): 10 s on 60 vCPUs (AMD EPYC).", "HSE06 band edges of a bulk crystal in our DFT code (5 atoms): 7 s on 16 vCPUs (AMD EPYC).", "r²SCAN+rVV10 relaxation of a slab in our DFT code, 3 runs (105 to 225 atoms): 95 to 1,109 s each on 16 vCPUs (AMD EPYC).", "r²SCAN+rVV10 single point of a slab in our DFT code, 3 runs (105 to 225 atoms): 81 to 389 s each on 16 vCPUs (Intel Xeon)."]}